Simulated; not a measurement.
{"formula": "PtVTe2", "space_group": "P2_1/c", "property": "plasma frequency and Fermi velocity", "method": {"name": "r²SCAN+rVV10", "program": "The DFT code and BoltzTraP2 26.3.1", "known_error": "In our tests on 28 metals, its plasma frequencies missed the measured ones by 13% in the median and were mostly too high, most of all in the magnets Fe and FeSn, at 1.7 and 2.6 times the measured."}, "notes": ["BoltzTraP2 interpolated the bands from 2146 irreducible k-points. The sums over the Fermi surface are at 300 K, without spin–orbit coupling. The plasma frequency is Drude's, unscreened. All electrons are taken to have one mean free path λ, which isn't calculated. Correlations that make electrons heavier are left out.", "These are the figures of the magnetic order that is given, and can change much with that order.", "The remaining notes are on the crystal's structure and ground state.", "r²SCAN+rVV10 can give a metal moments that are too large, or that the real one lacks, and can choose the wrong order."], "values": {"plasma_frequency_eV": 0.89, "rms_fermi_velocity_1e5_m_per_s": 1.46, "resistivity_times_mean_free_path_1e-16_ohm_m2": 98.3, "lowest_plasma_frequency_eV": 0.71, "highest_plasma_frequency_eV": 0.99, "resistivity_times_mean_free_path_along_best_axis_1e-16_ohm_m2": 80.0, "resistivity_times_mean_free_path_along_worst_axis_1e-16_ohm_m2": 147}, "structure": {"cell": {"a": 8.288, "b": 6.38, "c": 7.918, "beta": 114.88}, "sites": [["Pt", "4e", 0.119, 0.1525, 0.0541], ["V", "4e", 0.0345, 0.529, 0.8206], ["Te", "4e", 0.221, 0.7255, 0.1571], ["Te", "4e", 0.3289, 0.2276, 0.4039]], "relaxed_in": "r²SCAN+rVV10", "starting_structure": "a guess, made by putting other elements into a known structure and scaling its cell"}, "ground_state": {"method": "r²SCAN+rVV10", "program": "dft", "energy_above_hull_meV_per_atom": 155, "magnetic_order": "antiferromagnetic"}, "notes_on_the_results": {"notes": ["The plasma frequency is 0.99 eV at 8° from a, 0.94 along b and 0.71 at 8° from the normal to the ab plane, with a root mean square of 0.89. On their own k-mesh, these sums have 0.34 states per eV and atom at the Fermi level.", "The resistivity times λ is 80.0 × 10⁻¹⁶ Ω m² at 8° from a, 89.2 along b and 147 at 8° from the normal to the ab plane, with a harmonic mean of 98.3."]}, "run_times": {"this_property": ["r²SCAN+rVV10 single point with band energies, 11 runs (16 atoms, 256 k-points, spin-polarised): from 1.7 min (bands at 98 k-points) to 4.7 min (bands at 320 k-points) on 16 vCPUs, summing to 32 min.", "BoltzTraP2, band interpolation and Boltzmann transport, 4 runs (16 atoms, 12 bands): from 3 s (98 irreducible k-points) to 20 s (2,146 irreducible k-points) on 4 vCPUs, summing to 31 s.", "Together these used 8.6 vCPU-hours."]}}